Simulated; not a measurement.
{"formula": "Hf6CuC4", "space_group": "Cmcm", "property": "plasma frequency and Fermi velocity", "method": {"name": "r²SCAN", "program": "The DFT code and BoltzTraP2 26.3.1", "known_error": "In our tests on 28 metals, its plasma frequencies missed the measured ones by 13% in the median and were mostly too high, most of all in the magnets Fe and FeSn, at 1.7 and 2.6 times the measured."}, "notes": ["BoltzTraP2 interpolated the bands from 342 irreducible k-points. The sums over the Fermi surface are at 300 K, without spin–orbit coupling. The plasma frequency is Drude's, unscreened. All electrons are taken to have one mean free path λ, which isn't calculated. Correlations that make electrons heavier are left out."], "structure": {"cell": {"a": 3.314, "b": 10.983, "c": 17.286}, "sites": [["Hf", "4a", 0, 0, 0], ["Hf", "4c", 0, 0.1578, 0.25], ["Hf", "8f", 0, 0.2751, 0.5788], ["Hf", "8f", 0, 0.4609, 0.1533], ["Cu", "4c", 0, 0.8409, 0.25], ["C", "8f", 0, 0.0898, 0.1225], ["C", "8f", 0, 0.3615, 0.0403]], "relaxed_in": "r²SCAN", "starting_structure": "a guess, made by putting other elements into another crystal's structure, and relaxing or resizing it with learned potentials"}, "values": {"plasma_frequency_eV": 2.43, "rms_fermi_velocity_1e5_m_per_s": 3.21, "resistivity_times_mean_free_path_1e-16_ohm_m2": 29.1, "lowest_plasma_frequency_eV": 1.84, "highest_plasma_frequency_eV": 3.12, "resistivity_times_mean_free_path_along_best_axis_1e-16_ohm_m2": 19.3, "resistivity_times_mean_free_path_along_worst_axis_1e-16_ohm_m2": 44.3}, "ground_state": {"method": "r²SCAN", "program": "dft", "energy_above_hull_meV_per_atom": 1, "magnetic_order": "none"}, "notes_on_the_results": {"notes": ["The plasma frequency is 3.12 eV along a, 2.14 along b and 1.84 along c, with a root mean square of 2.43. On their own k-mesh, these sums have 0.31 states per eV and atom at the Fermi level.", "The resistivity times λ is 19.3 × 10⁻¹⁶ Ω m² along a, 34.9 along b and 44.3 along c, with a harmonic mean of 29.1."]}, "run_times": {"this_property": ["r²SCAN single point with band energies, 5 runs (22 atoms, 160 k-points): from 44 s (bands at 72 k-points) to 2.2 min (bands at 320 k-points) on 16 vCPUs (Intel Xeon), summing to 6.4 min.", "BoltzTraP2, band interpolation and Boltzmann transport, 3 runs (22 atoms, 8 bands): from 2 s (143 irreducible k-points) to 3 s (342 irreducible k-points) on 4 vCPUs (AMD EPYC), summing to 8 s.", "Together these used 1.7 vCPU-hours."]}}